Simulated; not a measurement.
{"title": "Diffusion of Si through NbB₂, as an interstitial", "series": ["Guests in NbB₂, between the sites", "Si in conducting borides, oxides and phosphides, between the sites"], "method": "Plane-wave PAW DFT in our DFT code, in a neutral periodic cell of the ideal crystal, of fixed size, at 0 K, with no zero-point energy or spin–orbit coupling. The learned potentials PET-MAD-S 1.6 and PET-OMat-S 1.0 proposed starting structures, and give none of the values. r²SCAN relaxed them with quicker settings: a 2×2×2 k-mesh, a smearing of 0.2 eV, coarser grids, larger cores for a host's late metals, and plane waves that fade out around 390 eV. r²SCAN's energies are single points at those structures, on a 6×6×5 mesh (interpolated from a coarser one) with that cutoff at 390 eV and a search for lower electronic and magnetic states, and are extrapolated from a smearing of 0.1 eV to none. PBEsol, RPBE and optB86b-vdW gave single points on the coarse mesh, with spin only where r²SCAN has moments and with those structures stretched to each one's own lattice, and take r²SCAN's correction for the mesh. HSE06 did likewise at r²SCAN's lattice, for r²SCAN's lowest form and highest saddle alone, though a hybrid on so coarse a mesh is unreliable in a conductor.", "search": "As the barrier was high, each potential led a search of its own. In the one that is kept, the potential found 24 forms and tried 108 paths between them. Over both, r²SCAN made 67 relaxations, screened the saddles that could matter by single points, and made 39 climbing-image elastic bands, from bent starts. No saddle's vibrations were calculated. The search lets the guest push out a host atom that stays near, but adds no other defect to the ideal crystal. This is diffusion through the perfect lattice, while in a real film grain boundaries are often much faster.", "definitions": "The migration barrier is the highest saddle of the lowest path found on which the guest can travel without end, over the defect's lowest form. The highest saddle over the guest's own element is the solution energy plus the barrier. The guest comes from diamond-cubic Si. A relaxation volume is by how much the defect would swell the crystal at a fixed shape (which the bulk modulus also assumes), and directions are on the conventional cell's three axes.", "known_errors": "Interstitials' barriers in compounds haven't been checked against measurements. In tests, a final mesh 1.6 times as dense moved 9 barriers by 0.01 eV on average (0.4% of their size, and 0.03 eV at most), and 21 vacancies' formation energies by 0.03 eV on average (1.4% of their size, and 0.13 eV at most). Cells of twice the size moved 14 barriers by 0.09 eV on average (3.0% of their size, and 0.39 eV at most), and 12 vacancies' formation energies by 0.07 eV on average (2.3% of their size, and 0.29 eV at most). VASP in our DFT code's place moved 7 barriers by 0.01 eV on average (0.3% of their size, and 0.02 eV at most), and 4 vacancies' formation energies by 0.01 eV on average (0.3% of their size, and 0.02 eV at most). The search can miss a lower path or form. Of 53 routes that a test searched again, twice as hard and with other potentials, 4 ended with a saddle or a resting form over 0.1 eV lower, and 2 with one that much higher, by up to 23% of the barrier. ", "host": {"name": "NbB₂", "structure": "AlB₂ type", "space_group": "P6/mmm (191)", "r²SCAN lattice constants, Å": [3.102, 3.102, 3.324], "r²SCAN bulk modulus, GPa": 297, "supercell": "192 sites, at least 12.41 Å from their images", "formation energy, eV per atom": {"r²SCAN": -0.75, "PBEsol": -0.79, "RPBE": -0.71, "optB86b-vdW": -0.74}, "r²SCAN mean Bader charges, e": {"Nb": 1.42, "B": -0.71}}, "values": {"migration barrier, eV": {"r²SCAN": 3.55, "PBEsol": 3.36, "RPBE": 3.36, "optB86b-vdW": 3.36, "HSE06": 3.61}, "solution energy, eV": {"r²SCAN": 7.69, "PBEsol": 7.69, "RPBE": 7.44, "optB86b-vdW": 7.55}, "highest saddle over the guest's own element, eV": {"r²SCAN": 11.24, "PBEsol": 11.06, "RPBE": 10.8, "optB86b-vdW": 10.91}, "directions": "That barrier is for travel within the (0 0 1) plane or any equivalent.", "migration barrier in all three dimensions (an upper bound), eV": {"r²SCAN": 3.58, "PBEsol": 3.36, "RPBE": 3.37, "optB86b-vdW": 3.36}, "with the guest never resting on a host atom's site": {"lowest such form over the lowest of all, eV": {"r²SCAN": 3.01, "PBEsol": 2.88, "RPBE": 2.88, "optB86b-vdW": 2.88}, "migration barrier from that form, eV": {"r²SCAN": 0.54, "PBEsol": 0.5, "RPBE": 0.48, "optB86b-vdW": 0.49}}, "agreement": "r²SCAN, PBEsol, RPBE and optB86b-vdW put the migration barrier from 3.36 to 3.55 eV, a spread of 5% of r²SCAN's value."}, "rates": {"about": "Each is log₁₀ of a rate in s⁻¹, as ν exp(−E/kT) with that functional's energy. ν is 5.3 THz, the frequency in a sine-shaped well of the limiting hop's r²SCAN height, length and mass. That leaves out the entropy and the number of equivalent hops, which can add two or more decades, and an error of 0.1 eV is 0.75 decades at 400 °C.", "one interstitial's passages over the highest saddle": {"100 °C": {"r²SCAN": -35.2, "PBEsol": -32.7, "RPBE": -32.6, "optB86b-vdW": -32.7}, "400 °C": {"r²SCAN": -13.8, "PBEsol": -12.5, "RPBE": -12.4, "optB86b-vdW": -12.5}, "800 °C": {"r²SCAN": -3.9, "PBEsol": -3.1, "RPBE": -3.0, "optB86b-vdW": -3.1}}}, "the lowest form, in r²SCAN": {"form": "The guest is on a site of B, 0.11 Å from its centre. Empty or shared site: B (1.7 Å from the guest). An atom of B (2.0 Å from the guest) lies off the sites, 1.56 Å from an atom of B. An atom of B (2.0 Å from the guest) lies off the sites, 1.56 Å from an atom of B.", "guest's nearest atoms' distances, Å": {"B": [1.95, 1.95, 1.96, 1.96]}, "guest's moment, μB": 0.0, "relaxation volume, Å³": 19.2, "atoms around the guest (x y z from it, Å)": "B 1.65 1.04 0.00; B -1.65 1.04 0.00; B 0.00 -1.79 0.78; B 0.00 -1.79 -0.78; Nb 0.00 1.95 -1.70; Nb 0.00 1.95 1.71; Nb -1.63 -0.76 -1.89; Nb 1.63 -0.76 -1.89; Nb 1.63 -0.76 1.89; Nb -1.63 -0.76 1.89; B 1.44 -2.53 0.00; B -1.44 -2.53 0.00; B -3.11 0.10 0.00; B 3.11 0.10 0.00; B 1.57 2.81 0.00; B -1.57 2.81 0.00; B 0.00 0.13 -3.38; B 0.00 0.13 3.38; B -3.04 -1.67 0.00; B 3.04 -1.67 0.00"}, "the highest saddle, in r²SCAN": {"on a hop in which": "the guest moves 1.77 Å", "guest's nearest atoms' distances, Å": {"B": [1.89, 1.94, 2.14, 2.25], "Nb": [2.18, 2.18]}, "guest's Bader charge, e": 1.37, "guest's Bader volume, Å³": 7.0, "guest's moment, μB": 0.0, "relaxation volume, Å³": 21.0, "atoms around the guest (x y z from it, Å)": "B 0.63 -0.37 1.74; B -0.95 0.54 1.61; B 0.61 -0.36 -2.02; Nb 0.82 1.93 -0.58; Nb -1.24 -1.70 -0.58; B -0.93 0.53 -1.98; Nb 2.16 -1.26 -0.35; B 2.13 0.57 1.37; B 0.56 -2.14 1.37; Nb -2.39 1.37 -0.28; B -0.89 2.34 1.37; B -2.48 -0.40 1.37; B 2.19 0.59 -2.06; B 0.58 -2.21 -2.07; B -2.52 -0.39 -2.06; B -0.93 2.37 -2.07; B 2.16 2.34 1.34; B -0.96 -3.06 1.34"}, "path": {"about": "Energies here are r²SCAN's with the quicker settings, over form A, which is the lowest with the final ones. These hops can be repeated without end, and each round advances the guest by 1.55 Å along [0 1 0] on average.", "forms": {"A": {"energy, eV": 0.0, "form": "The guest is on a site of B, 0.11 Å from its centre. Empty or shared site: B (1.7 Å from the guest). An atom of B (2.0 Å from the guest) lies off the sites, 1.56 Å from an atom of B. An atom of B (2.0 Å from the guest) lies off the sites, 1.56 Å from an atom of B."}, "B": {"energy, eV": 0.61, "form": "The guest is on a site of B, 0.15 Å from its centre. An atom of B (2.0 Å from the guest) lies off the sites, 1.59 Å from an atom of B."}, "C": {"energy, eV": 2.99, "form": "The guest lies off the sites, 1.13 Å from the nearest."}}, "hops": [{"from": "A", "to": "B", "in which": "an atom of B moves 2.08 Å", "top, eV": 1.1}, {"from": "B", "to": "C", "in which": "an atom of B moves 1.43 Å and the guest moves 1.28 Å", "top, eV": 3.29}, {"from": "C", "to": "C", "in which": "the guest moves 1.77 Å", "top, eV": 3.5}, {"from": "C", "to": "B", "in which": "an atom of B moves 1.43 Å and the guest moves 1.28 Å", "top, eV": 3.29}, {"from": "B", "to": "A", "in which": "an atom of B moves 2.08 Å", "top, eV": 1.1}]}, "notes_on_the_results": {"doubts": ["In r²SCAN this ideal crystal would gain by forming vacancies at any chemical potentials, so a real one probably differs from it, and nothing is given for an equilibrium."]}, "run_times": ["r²SCAN relaxation of the perfect supercell, in our DFT code (192 atoms): 84 s on 16 vCPUs (AMD EPYC).", "r²SCAN single points at the full cutoff, on the fine mesh with a search for lower electronic states, and on the coarse mesh, in our DFT code (192 atoms): 821 s on 16 vCPUs (AMD EPYC).", "single points in PBEsol, RPBE, optB86b-vdW, in our DFT code (192 atoms): 158 s on 8 vCPUs (AMD EPYC).", "relaxations of a reference crystal or molecule in each functional, in our DFT code, 8 runs (1 to 36 atoms): 5 to 49 s each on 8 vCPUs (AMD EPYC).", "a search for forms and paths with the learned potential PET-OMat-S 1.0, which only proposes structures (193 atoms): 4,019 s on 8 vCPUs (AMD EPYC).", "a stretch of the search for the lowest path, which is many r²SCAN relaxations and elastic bands, in our DFT code, 8 runs (193 atoms): 1,431 to 3,794 s each on 16 vCPUs (AMD EPYC, Intel Xeon).", "a search for forms and paths with the learned potential PET-MAD-S 1.6, which only proposes structures (193 atoms): 7,845 s on 8 vCPUs (AMD EPYC).", "a stretch of the search for the lowest path, which is many r²SCAN relaxations and elastic bands, in our DFT code (193 atoms): 654 s on one H100.", "r²SCAN single points at the full cutoff, on the fine mesh with a search for lower electronic states, and on the coarse mesh, in our DFT code, 5 runs (193 atoms): 30 to 43 s each on one H100.", "single points in PBEsol, RPBE, optB86b-vdW, in our DFT code (193 atoms): 36 s on one H100.", "single points in HSE06, in our DFT code (193 atoms): 60 s on one H100."]}